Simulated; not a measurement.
{"interface": "coincidence interface of Si-terminated NiSi2(111) with Si-terminated 3C-SiC(111)", "series": ["Clean interfaces of Si-terminated NiSi2(111) with liners and caps", "Clean interfaces of conductors with Si-terminated 3C-SiC(111)"], "method": "Plane-wave PAW r²SCAN in our DFT code, at 0 K, with a smooth cutoff centred on 480 eV. The cell is a superlattice of 212 atoms and 113 Å², with no vacuum. The wire, NiSi2, has its own lattice, and its partner is strained to fit. The atoms and the period were relaxed with 2×2 k-points in the plane and 0.25 eV of Gaussian smearing. The works are from single points with 4×4 k-points and 0.2 eV, extrapolated to no smearing, each with a search for lower electronic states, magnetic ones included. The superlattice's k-points are staggered along z on purpose, for which our DFT code can warn of an asymmetric mesh. A parted cell has 13 Å of vacuum and a dipole correction, and was shaken and relaxed, with the atoms at the superlattice's second interface held. No reconstruction of a bare face was searched for. r²SCAN+rVV10, PBEsol and RPBE are single points on those structures, scaled to their own volumes of NiSi2.", "search": "The learned potentials PET-MAD-XS and PET-MAD proposed forms of a slab, in three independent searches. They made 96 relaxations and 160 short anneals, over translations of one crystal and over the number of NiSi2 formula units at the interface. DFT's low forms then had 4 anneals of 20 ps on another learned potential. The orientation and the partner's termination were chosen, and not searched. The interface was kept sharp, so mixing and reaction weren't tried. The wire's termination was chosen too, and it kept its formula, though a real interface may be richer in one of its elements. r²SCAN relaxed 5 of the forms. The lowest (on the finer mesh, where several were close), or a more symmetric one within 0.03 eV of it, was closed into the superlattice, whose second interface is as cut. That was relaxed again when shaken. Nothing there was over 0.05 eV lower.", "known_errors": "On the same structures of nine interfaces with small repeats and no magnetic metal, two of them with compound wires, VASP's r²SCAN (with rVV10 for one), on other k-points, gave works of separation within 0.05 J/m², and within 1.4%, of our DFT code's. In 12 interfaces with elemental wires that were drawn at random, and in five on SiO2, further anneals of twice the length, from another seed, found no form over 0.05 eV lower. No conductor's thickness was tested. A real liner is often amorphous, off its formula, oxidised or mixed with the wire, and a small cell has no widely spaced misfit dislocations.", "lab_check": "This sort missed its lab check, of works of adhesion. Differences between pairs were off by 1.35 J/m², or 143% of their measured size. Ours was the weakest of the one to three interfaces that we calculated for a pair. Those are at 0 K, and their bare faces can be far more reactive than real ones, while most measurements were made hot.", "doubts": ["Some of these results are doubtful; see the notes after them."], "works": {"about": "The work of adhesion parts the two materials, and leaves a perfect face of NiSi2, for which any atoms come from or go to its bulk. Where the interface had moved the partner's atoms far, its face was also relaxed as cut, and the lower one counts. The work of separation leaves each face with the atoms that it had at the interface, in the nearest minimum, which needn't be their lowest. The last work parts the wire itself, and leaves its 27 nearest atoms in the cell on the partner, in the nearest minimum.", "work_of_adhesion_J_m2": {"r²SCAN": 2.63, "r²SCAN+rVV10": 3.04, "PBEsol": 2.91, "RPBE": 2.23}, "work_of_separation_J_m2": {"r²SCAN": 2.63, "r²SCAN+rVV10": 3.04, "PBEsol": 2.91, "RPBE": 2.23}, "work_of_parting_within_the_wire_J_m2": {"r²SCAN": 2.3, "r²SCAN+rVV10": 2.76, "PBEsol": 2.47, "RPBE": 1.73}, "with_a_thicker_partner": {"about": "The change in r²SCAN's work of adhesion, on the relaxations' mesh, when the partner's middle is repeated and both cells are relaxed again.", "changes": [{"partner_thickness_A": 17.6, "J_m2": 0.0, "percent": -0.1}]}, "weaker_cut_by_the_works_of_separation_and_of_parting": {"within the wire": ["r²SCAN", "r²SCAN+rVV10", "PBEsol", "RPBE"]}}, "r²SCAN": {"surface_cells_of_wire_and_partner": [9, 13], "angle_between_their_shortest_lattice_vectors_deg": 13.9, "wire_strain_percent": 0, "partner_principal_strains_percent": [2.9, 2.9], "wire_thickness_A": 12.8, "partner_thickness_A": 10.1, "wire_atoms_in_a_full_layer": 27, "wire_atoms_added_at_the_interface": 0, "wires_outer_layers": [{"atoms": 27, "spacing_from_the_partners_first_layer_A": 2.88}], "pairs_across_the_interface": {"Ni-C": {"shortest_A": 3.58}, "Ni-Si": {"shortest_A": 2.62, "within_2.82_A": {"pairs_per_nm2": 2.7, "mean_A": 2.62}}, "Si-C": {"shortest_A": 3.05}, "Si-Si": {"shortest_A": 2.33, "within_2.66_A": {"pairs_per_nm2": 8.8, "mean_A": 2.41}}}, "a_layer_of_the_wire": "It has 3 planes, over which its values are means. The outermost plane is 2.20 Å from the partner's first layer.", "layers": {"the wire's first layer": {"Ni": {"atoms": 9, "range_of_heights_A": 0.48}, "Si": {"atoms": 18, "range_of_heights_A": 1.7}}, "the partner's first layer": {"Si": {"atoms": 13, "range_of_heights_A": 0.22}}, "the wire's middle": {"Ni": {"atoms": 17}, "Si": {"atoms": 18}}, "the partner's middle": {"C": {"atoms": 26}, "Si": {"atoms": 26}}}, "work_functions_of_the_bare_faces_eV": {"wire": 4.61}, "sum_of_the_sizes_of_the_atoms_moments_muB": {"joined": 0.0, "parted between the materials": 12.8, "parted within the wire": 0.0}, "with_more_or_fewer_of_the_wires_atoms": {"about": "These are on the relaxations' mesh, with atoms taken from or given to bulk NiSi2. The search's slabs have only about 8 Å of the wire, with a free face, and could slide and rebuild.", "lowest_slab_found_by_atoms_added_eV": {"-3": 1.97, "0": 0.0, "+3": 2.34}}}, "structure": {"about": "The superlattice's repeat, relaxed in r²SCAN, in Å. The interface is at z = 11.45, with the wire below it, and x is the wire's [-101].", "cell": [[11.424, 0.0, 0.0], [-5.712, 9.894, 0.0], [0.0, 0.0, 22.908]], "atoms": ["Ni 7.672 2.325 0.010", "Ni 5.577 5.473 0.010", "Ni 3.898 2.085 0.010", "Ni 3.656 8.981 0.470", "Ni -3.891 8.561 0.470", "Ni 0.246 2.235 0.470", "Ni -1.801 5.400 0.630", "Ni -0.126 8.751 0.630", "Ni 1.938 5.625 0.630", "Si 9.618 1.262 0.915", "Si 5.524 7.690 0.915", "Si 2.005 0.930 0.915", "Si 7.593 4.412 0.989", "Si 5.745 1.110 0.989", "Si 3.809 4.361 0.989", "Si 0.129 4.414 1.189", "Si -1.945 7.572 1.189", "Si 1.827 7.790 1.189", "Si 3.830 2.173 2.430", "Si 7.629 2.222 2.430", "Si 5.688 5.487 2.430", "Si -3.822 8.750 2.696", "Si 0.048 2.200 2.696", "Si 3.785 8.826 2.696", "Si -1.864 5.469 2.822", "Si -0.035 8.771 2.822", "Si 1.910 5.536 2.822", "Ni 7.573 4.388 3.340", "Ni 5.734 1.139 3.340", "Ni 3.840 4.356 3.340", "Ni 5.672 7.615 3.384", "Ni 9.479 1.172 3.384", "Ni 1.996 1.096 3.384", "Ni -1.928 7.665 3.564", "Ni 0.040 4.383 3.564", "Ni 1.898 7.728 3.564", "Si -5.708 9.890 4.070", "Si 5.716 3.294 4.108", "Si -1.904 3.320 4.209", "Si -1.876 9.880 4.209", "Si 3.791 6.576 4.209", "Si 7.587 6.562 4.214", "Si 1.950 3.281 4.214", "Si 7.610 0.040 4.214", "Si 0.004 6.592 4.325", "Si 5.696 1.100 5.686", "Si 3.825 4.408 5.686", "Si 7.626 4.375 5.686", "Si 1.929 1.105 5.746", "Si 5.713 7.668 5.746", "Si 9.505 1.109 5.746", "Si -1.924 7.672 5.858", "Si 0.033 4.383 5.858", "Si 1.902 7.722 5.858", "Ni -5.708 9.890 6.334", "Ni 5.716 3.294 6.398", "Ni -1.872 3.321 6.539", "Ni -1.891 9.852 6.539", "Ni 3.774 6.603 6.539", "Ni 7.650 6.526 6.557", "Ni 1.949 3.353 6.557", "Ni 7.548 0.003 6.557", "Ni 0.004 6.592 6.657", "Si 3.841 2.182 7.166", "Si 7.616 2.227 7.166", "Si 5.689 5.474 7.166", "Si -3.895 8.788 7.329", "Si 0.051 2.118 7.329", "Si 3.855 8.870 7.329", "Si -1.876 5.474 7.439", "Si -0.025 8.779 7.439", "Si 1.912 5.523 7.439", "Si 5.716 3.294 8.753", "Si -1.965 9.802 8.879", "Si 3.768 6.693 8.879", "Si -1.791 3.282 8.879", "Si 1.992 3.357 8.910", "Si 7.523 0.038 8.910", "Si 7.632 6.487 8.910", "Si 0.004 6.592 9.011", "Ni 3.877 2.153 9.372", "Ni 5.647 5.457 9.372", "Ni 7.623 2.273 9.372", "Ni -3.888 8.649 9.638", "Ni 0.168 2.193 9.638", "Ni 3.731 8.934 9.638", "Ni -1.795 5.378 9.848", "Ni 1.955 5.642 9.848", "Ni -0.149 8.757 9.848", "Si 5.763 1.193 10.275", "Si 3.872 4.304 10.275", "Si 7.512 4.386 10.275", "Si -5.708 9.890 10.320", "Si 2.175 1.031 10.323", "Si 5.526 7.492 10.323", "Si 9.446 1.359 10.323", "Si -2.065 7.573 10.455", "Si 0.189 4.310 10.455", "Si 1.888 7.893 10.455", "Si -1.346 5.305 12.429", "Si -0.436 8.404 12.429", "Si 1.793 6.067 12.429", "Si -3.394 7.645 12.576", "Si 0.791 3.123 12.576", "Si 2.614 9.009 12.576", "Si 3.954 3.852 12.584", "Si 6.114 1.490 12.584", "Si 7.080 4.541 12.584", "Si 2.991 0.827 12.585", "Si 4.942 6.887 12.585", "Si 9.215 2.168 12.585", "Si -5.708 9.890 12.650", "C 0.004 6.592 13.043", "C 4.361 2.060 13.166", "C 5.324 5.085 13.166", "C 7.462 2.738 13.166", "C 0.879 9.613 13.169", "C 2.183 4.323 13.169", "C -3.050 5.839 13.169", "C -2.163 8.965 13.171", "C 3.142 7.282 13.171", "C -0.968 3.529 13.171", "C 9.639 0.408 13.212", "C 6.254 8.135 13.212", "C 1.255 1.340 13.212", "Si 0.004 6.592 14.997", "Si -0.921 3.549 15.058", "Si 3.101 7.313 15.058", "Si -2.170 8.914 15.058", "Si -3.054 5.839 15.070", "Si 2.184 4.321 15.070", "Si 0.880 9.616 15.070", "Si 4.380 2.042 15.078", "Si 5.299 5.078 15.078", "Si 7.469 2.763 15.078", "Si 1.294 1.306 15.088", "Si 6.204 8.118 15.088", "Si 9.649 0.459 15.088", "C 4.413 8.579 15.653", "C -3.921 9.417 15.653", "C -0.481 1.780 15.653", "C -1.735 7.121 15.655", "C 0.415 4.822 15.655", "C 1.331 7.833 15.655", "C 5.716 3.294 15.684", "C 3.527 5.560 15.689", "C 4.847 0.266 15.689", "C 8.772 4.056 15.689", "C 2.623 2.556 15.692", "C 6.623 6.342 15.692", "C 7.902 0.985 15.692", "Si -0.477 1.777 17.529", "Si -3.926 9.416 17.529", "Si 4.414 8.584 17.529", "Si 0.413 4.820 17.574", "Si -1.736 7.124 17.574", "Si 1.334 7.833 17.574", "Si 2.616 2.552 17.585", "Si 6.623 6.350 17.585", "Si 7.909 0.981 17.585", "Si 8.780 4.053 17.589", "Si 3.526 5.568 17.589", "Si 4.841 0.261 17.589", "Si 5.716 3.294 17.591", "C -5.708 9.890 18.006", "C 0.825 3.036 18.167", "C -3.487 7.659 18.167", "C 2.673 9.081 18.167", "C 3.086 0.797 18.187", "C 4.868 6.820 18.187", "C 9.193 2.265 18.187", "C 3.956 3.805 18.202", "C 6.153 1.514 18.202", "C 7.038 4.563 18.202", "C -1.340 5.343 18.207", "C 1.757 6.053 18.207", "C -0.406 8.380 18.207", "Si -5.708 9.890 19.834", "Si 0.776 2.957 20.073", "Si -3.531 7.741 20.073", "Si 2.766 9.079 20.073", "Si 3.931 3.791 20.095", "Si 6.178 1.500 20.095", "Si 7.038 4.592 20.095", "Si 9.194 2.215 20.099", "Si 3.042 0.821 20.099", "Si 4.911 6.846 20.099", "Si -1.379 5.365 20.126", "Si -0.368 8.403 20.126", "Si 1.758 6.009 20.126", "C 1.231 1.185 20.570", "C 9.785 0.465 20.570", "C 6.131 8.233 20.570", "C -1.005 3.548 20.674", "C -2.128 8.987 20.674", "C 3.144 7.240 20.674", "C 2.133 4.172 20.678", "C 1.035 9.646 20.678", "C -3.157 5.958 20.678", "C 0.004 6.592 20.711", "C 4.431 2.074 20.747", "C 5.301 5.017 20.747", "C 7.415 2.792 20.747", "Si -5.708 9.890 22.236", "Si 5.716 3.294 22.285", "Si -3.604 6.383 22.499", "Si 1.989 3.573 22.499", "Si 1.626 9.821 22.499", "Si -1.512 3.404 22.504", "Si -1.999 9.499 22.504", "Si 3.522 6.873 22.504", "Si 0.004 6.592 22.613"]}, "notes_on_the_results": {"doubts": ["For the parted cell our DFT code warned of changed_order (in r²SCAN, r²SCAN+rVV10, PBEsol and RPBE).", "For the parted cell with a perfect face our DFT code warned of changed_order (in r²SCAN, r²SCAN+rVV10, PBEsol and RPBE)."]}, "run_times": ["search for the interface's forms with the learned potentials PET-MAD-XS and PET-MAD, 3 runs (185 atoms): 957 to 1,232 s each on 16 vCPUs (Intel Xeon).", "r²SCAN relaxation of a bulk crystal, in our DFT code, 2 runs (8 to 12 atoms): 9 to 12 s each on 8 vCPUs (AMD EPYC).", "r²SCAN relaxation, in our DFT code, 3 runs (182 to 188 atoms): 47 to 74 s each on 16 vCPUs (AMD EPYC).", "anneals by molecular dynamics, and relaxations with a learned potential, and not DFT (185 atoms): 409 s on one shared H100.", "r²SCAN relaxation, in our DFT code, 10 runs (185 to 212 atoms): 9 to 34 s each on one H200.", "r²SCAN single point, in our DFT code, 8 runs (185 to 212 atoms): 11 to 238 s each on one H200.", "search for the second interface's translation with the learned potential PET-MAD (212 atoms): 67 s on 8 vCPUs (AMD EPYC).", "r²SCAN+rVV10 relaxation of a bulk crystal, in our DFT code (12 atoms): 16 s on 8 vCPUs (AMD EPYC).", "r²SCAN+rVV10 single point, in our DFT code, 4 runs (212 atoms): 35 to 95 s each on one H200.", "PBEsol relaxation of a bulk crystal, in our DFT code (12 atoms): 15 s on 8 vCPUs (AMD EPYC).", "PBEsol single point, in our DFT code, 3 runs (212 atoms): 20 to 63 s each on one H200.", "RPBE relaxation of a bulk crystal, in our DFT code (12 atoms): 15 s on 8 vCPUs (AMD EPYC).", "RPBE single point, in our DFT code, 4 runs (212 atoms): 23 to 78 s each on one H200.", "PBEsol single point, in our DFT code (212 atoms): 76 s on one H100.", "r²SCAN relaxation, in our DFT code, 4 runs (212 to 290 atoms): 19 to 198 s each on 32 vCPUs (AMD EPYC)."]}